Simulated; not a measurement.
{"series": "OH replaced by X (6.1 per nm², or 1 for each (1×1) cell of the unreconstructed face), on GaN(10-10), with one OH on each top Ga and one H on each top N", "what_changes": "the halogen X", "about": "These values are gathered from the members' own records, and the series may have further members that aren't given here. A pair of members is compared in the methods that have both. The methods disagree on it if two put it in opposite orders, each by more than any stated margin, and it's otherwise too close to tell if one is within that margin. Signs are counted likewise. A percentage is null where the mean size is within the margin. Agreement between methods doesn't show that they're right.", "quantities": [{"quantity": "the mean energy of OH(surface) + HX(g) → X(surface) + H₂O(g), in eV", "methods_and_checks": ["r²SCAN+rVV10, on the lowest structures that a search on learned potentials and DFT's relaxations found. A mean or a change counts from the starting surface. RPBE, rev-vdW-DF2 and HSE06 are single points on the r²SCAN+rVV10 structures and lattice, and of those only rev-vdW-DF2 has dispersion. The cell keeps the untreated lattice, so a modified layer can be strained. Energies have no zero-point, thermal or spin–orbit terms, and none is a barrier. These values haven't been checked against measurements."], "members": [{"member": "F", "note": "The added atoms lie on the surface, and break none of its back bonds.", "r²SCAN+rVV10": -0.26, "RPBE": -0.32, "rev-vdW-DF2": -0.22, "HSE06": -0.28}, {"member": "Cl", "note": "The added atoms lie on the surface, and break none of its back bonds.", "r²SCAN+rVV10": -0.43, "RPBE": -0.33, "rev-vdW-DF2": -0.41, "HSE06": -0.42}, {"member": "Br", "note": "The added atoms lie on the surface, and break none of its back bonds.", "r²SCAN+rVV10": -0.41, "RPBE": -0.25, "rev-vdW-DF2": -0.38, "HSE06": -0.37}], "agreement": {"margin": 0.03, "all methods": {"on_each_member's_sign": {"agree": 3, "disagree": 0}, "on_each_pair's_order": {"agree": 0, "disagree": 1, "too_close_to_tell": 2}}, "RPBE against r²SCAN+rVV10": {"on_each_member's_sign": {"agree": 3, "disagree": 0}, "on_each_pair's_order": {"agree": 0, "disagree": 1, "too_close_to_tell": 2}, "mean_difference": 0.0667, "mean_absolute_difference_as_percent_of_the_mean_size": 29.1, "mean_absolute_difference_in_changes_between_members_as_percent_of_their_mean_size": 129.4}, "rev-vdW-DF2 against r²SCAN+rVV10": {"on_each_member's_sign": {"agree": 3, "disagree": 0}, "on_each_pair's_order": {"agree": 2, "disagree": 0, "too_close_to_tell": 1}, "mean_difference": 0.03, "mean_absolute_difference_as_percent_of_the_mean_size": 8.2, "mean_absolute_difference_in_changes_between_members_as_percent_of_their_mean_size": 11.8}, "HSE06 against r²SCAN+rVV10": {"on_each_member's_sign": {"agree": 3, "disagree": 0}, "on_each_pair's_order": {"agree": 2, "disagree": 0, "too_close_to_tell": 1}, "mean_difference": 0.01, "mean_absolute_difference_as_percent_of_the_mean_size": 6.4, "mean_absolute_difference_in_changes_between_members_as_percent_of_their_mean_size": 35.3}}}, {"quantity": "the rise of the vacuum level over the slab's inside, in eV", "methods_and_checks": ["r²SCAN+rVV10, on the lowest structures that a search on learned potentials and DFT's relaxations found. A mean or a change counts from the starting surface. RPBE, rev-vdW-DF2 and HSE06 are single points on the r²SCAN+rVV10 structures and lattice, and of those only rev-vdW-DF2 has dispersion. The cell keeps the untreated lattice, so a modified layer can be strained. Energies have no zero-point, thermal or spin–orbit terms, and none is a barrier. These values haven't been checked against measurements."], "members": [{"member": "F", "r²SCAN+rVV10": 1.53, "RPBE": 1.47, "rev-vdW-DF2": 1.49, "HSE06": 1.56}, {"member": "Cl", "r²SCAN+rVV10": 1.25, "RPBE": 1.22, "rev-vdW-DF2": 1.18, "HSE06": 1.25}, {"member": "Br", "r²SCAN+rVV10": 1.07, "RPBE": 1.01, "rev-vdW-DF2": 0.97, "HSE06": 1.05}], "agreement": {"margin": 0.03, "all methods": {"on_each_member's_sign": {"agree": 3, "disagree": 0}, "on_each_pair's_order": {"agree": 3, "disagree": 0}}, "RPBE against r²SCAN+rVV10": {"on_each_member's_sign": {"agree": 3, "disagree": 0}, "on_each_pair's_order": {"agree": 3, "disagree": 0}, "mean_difference": -0.05, "mean_absolute_difference_as_percent_of_the_mean_size": 3.9, "mean_absolute_difference_in_changes_between_members_as_percent_of_their_mean_size": 6.5}, "rev-vdW-DF2 against r²SCAN+rVV10": {"on_each_member's_sign": {"agree": 3, "disagree": 0}, "on_each_pair's_order": {"agree": 3, "disagree": 0}, "mean_difference": -0.07, "mean_absolute_difference_as_percent_of_the_mean_size": 5.5, "mean_absolute_difference_in_changes_between_members_as_percent_of_their_mean_size": 13.0}, "HSE06 against r²SCAN+rVV10": {"on_each_member's_sign": {"agree": 3, "disagree": 0}, "on_each_pair's_order": {"agree": 3, "disagree": 0}, "mean_difference": 0.00333, "mean_absolute_difference_as_percent_of_the_mean_size": 1.3, "mean_absolute_difference_in_changes_between_members_as_percent_of_their_mean_size": 10.9}}}, {"quantity": "the energy to take off GaX₃(g), in eV", "methods_and_checks": ["r²SCAN+rVV10. Each value is one local removal from the lowest structure that a search found, with ligands from within 5 Å. What stays behind was only relaxed, so a value is an upper bound, and can jump by several eV between members with the atom that was within reach and how well its hole heals. All the methods share those structures, so their agreement doesn't make such a jump a trend in etching. None has been checked against a measurement. RPBE, rev-vdW-DF2 and HSE06 are single points on the r²SCAN+rVV10 structures and lattice, and of those only rev-vdW-DF2 has dispersion. The cell keeps the untreated lattice, so a modified layer can be strained. Energies have no zero-point, thermal or spin–orbit terms, and none is a barrier."], "members": [{"member": "F", "note": "Bonds cut: 3 Ga–N and 2 Ga–F. It had 1 of its 3 ligands, and took 2 from other atoms.", "r²SCAN+rVV10": 7.24, "RPBE": 5.4, "rev-vdW-DF2": 6.57, "HSE06": 6.5}, {"member": "Cl", "note": "Bonds cut: 3 Ga–N and 2 Ga–Cl. It had 1 of its 3 ligands, and took 2 from other atoms.", "r²SCAN+rVV10": 6.16, "RPBE": 3.78, "rev-vdW-DF2": 5.61, "HSE06": 5.2}, {"member": "Br", "note": "Bonds cut: 3 Ga–N and 2 Ga–Br. It had 1 of its 3 ligands, and took 2 from other atoms.", "r²SCAN+rVV10": 4.97, "RPBE": 2.36, "rev-vdW-DF2": 4.37, "HSE06": 3.94}], "agreement": {"margin": 0.03, "all methods": {"on_each_member's_sign": {"agree": 3, "disagree": 0}, "on_each_pair's_order": {"agree": 3, "disagree": 0}}, "RPBE against r²SCAN+rVV10": {"on_each_member's_sign": {"agree": 3, "disagree": 0}, "on_each_pair's_order": {"agree": 3, "disagree": 0}, "mean_difference": -2.28, "mean_absolute_difference_as_percent_of_the_mean_size": 37.2, "mean_absolute_difference_in_changes_between_members_as_percent_of_their_mean_size": 33.9}, "rev-vdW-DF2 against r²SCAN+rVV10": {"on_each_member's_sign": {"agree": 3, "disagree": 0}, "on_each_pair's_order": {"agree": 3, "disagree": 0}, "mean_difference": -0.607, "mean_absolute_difference_as_percent_of_the_mean_size": 9.9, "mean_absolute_difference_in_changes_between_members_as_percent_of_their_mean_size": 5.3}, "HSE06 against r²SCAN+rVV10": {"on_each_member's_sign": {"agree": 3, "disagree": 0}, "on_each_pair's_order": {"agree": 3, "disagree": 0}, "mean_difference": -0.91, "mean_absolute_difference_as_percent_of_the_mean_size": 14.9, "mean_absolute_difference_in_changes_between_members_as_percent_of_their_mean_size": 12.8}}}]}